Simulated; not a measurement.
{"formula": "Ti2Ta3Ru", "space_group": "P6_3/mmc", "property": "orbital make-up of the electronic states", "method": {"name": "r²SCAN, with Löwdin's projections of the states", "program": "our DFT code", "known_error": "In our tests on 61 crystals, our DFT code and VASP agreed within 0.05 eV on a centre and 1 point on a share nine times in ten, but another choice of orbitals often changes a share by 10 to 60% of itself, and typically moves a centre by 0.1 eV, or by 0.3 for an early metal's d and 0.7 for a metal's p."}, "notes": ["Our DFT code projects the states on free atoms' orbitals, made orthogonal by Löwdin's method, and our own script averages over energy, so counts and shares are approximate.", "A shell's centre is the mean energy of the middle 80% of its filled states, over all its element's atoms, and its marks are the means around their 10% and 90% points. Its count includes its share of the bonds, so a formally empty shell has one too.", "Energies are from the Fermi level, and states are counted down to −12 eV, or −17 for Ti 3d and Ta 5d. A shell may have gaps between its marks, so its centre is a mean and needn't be a level. Weight in a distant band can pull a mark far out, and the centre too.", "Densities of states are of both spins, and are converged to about 5%, except beside narrow peaks and in dips. Those at the Fermi level are averaged over about 0.1 eV, so beside a steep edge they take in its tail.", "The rest of the states lies in shells that aren't named, such as most elements' outer s, or in no orbital, as between the atoms. Most metals' empty p shells aren't projected on, so their neighbours' counts and shares take in part of that weight.", "These states are calculated without spin–orbit coupling, which would split Ta 5d."], "values": {"filled_shells": {"Ti 3d": {"electrons_per_atom": 2.7, "centre_eV": -1.12, "lower_mark_eV": -3.3, "upper_mark_eV": -0.3}, "Ta 5d": {"electrons_per_atom": 4.1, "centre_eV": -2.05, "lower_mark_eV": -4.2, "upper_mark_eV": -0.5}, "Ru 4d": {"electrons_per_atom": 7.3, "centre_eV": -3.11, "lower_mark_eV": -4.4, "upper_mark_eV": -1.4}}, "states_at_the_fermi_level_per_eV_per_atom": 0.41, "mean_states_per_eV_per_atom_in_ranges_from_the_fermi_level": {"−1.5 to 0 eV": 1.19, "−0.3 to 0 eV": 0.61, "0 to 0.3 eV": 0.41, "0 to 1.5 eV": 0.93}, "shares_at_the_fermi_level_percent": {"Ta 5d": 43, "Ti 3d": 41, "Ru 4d": 6, "the rest": 11}, "states_at_the_fermi_level_per_eV_per_atom_of_its_element": {"Ti 3d": 0.5, "Ta 5d": 0.35, "Ru 4d": 0.14}}, "structure": {"cell": {"a": 5.503, "c": 8.154}, "sites": [["Ti", "4f", "1/3", "2/3", 0.0629], ["Ta", "6h", 0.8306, 0.6612, 0.25], ["Ru", "2a", 0, 0, 0]], "relaxed_in": "r²SCAN", "starting_structure": "a guess, made by putting other elements into a known structure and scaling its cell"}, "ground_state": {"method": "r²SCAN", "program": "our DFT code", "energy_above_hull_meV_per_atom": 186, "magnetic_order": "none"}, "notes_on_the_results": {"notes": ["Within 1.5 eV of the Fermi level the density of states, per eV and atom and averaged over about 0.1 eV, is highest (2.03) at −0.70 eV. It stays above half of that from −1.23 to −0.28 eV. Within 1.5 eV of the Fermi level it is lowest (0.38) at +0.10 eV."]}, "run_times": {"this_property": ["Our DFT code, r²SCAN single point with density of states (12 atoms, 320 k-points, 1,568-point k-mesh for the density of states): 17 s on 16 vCPUs (AMD EPYC)."]}}